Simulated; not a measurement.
{"formula": "Ba5Ta2O9(O2)", "space_group": "C2/c", "property": "orbital make-up of the electronic states", "method": {"name": "r²SCAN, with Löwdin's projections of the states", "program": "our DFT code", "known_error": "In our tests on 61 crystals, our DFT code and VASP agreed within 0.05 eV on a centre and 1 point on a share nine times in ten, but another choice of orbitals often changes a share by 10 to 60% of itself, and typically moves a centre by 0.1 eV, or by 0.3 for an early metal's d and 0.7 for a metal's p."}, "notes": ["Our DFT code projects the states on free atoms' orbitals, made orthogonal by Löwdin's method, and our own script averages over energy, so counts and shares are approximate.", "A shell's centre is the mean energy of the middle 80% of its filled states, over all its element's atoms, and its marks are the means around their 10% and 90% points. Its count includes its share of the bonds, so a formally empty shell has one too.", "What a shell has below the lowest energy that is counted, as in the 2s bands of N, O and F, is left out, so its count can be short.", "Energies are from the valence-band top, and states are counted down to −12 eV, or −17 for Ba 5p. A shell may have gaps between its marks, so its centre is a mean and needn't be a level. Weight in a distant band can pull a mark far out, and the centre too.", "The shares of the highest filled and the lowest empty state are means over any states that are degenerate with them. Those within 0.3 eV can differ, since a flatter band nearby can outweigh that state.", "The rest of the states lies in shells that aren't named, such as most elements' outer s, or in no orbital, as between the atoms. Most metals' empty p shells aren't projected on, so their neighbours' counts and shares take in part of that weight.", "The empty d shell of Ba is projected on for the shares, and not for the counts.", "The d shell of Ba is wide enough to take in part of the neighbours' states, so its weight in the filled states can be too high.", "These states are calculated without spin–orbit coupling, which would split Ba 5p and Ta 5d.", "The remaining notes are on the crystal's structure and ground state.", "In a wide-gap oxide of Ti, V, Nb, Ta, Mo or W, the gap in r²SCAN is typically 0 to 15% below the measured edge of absorption, by our tests."], "values": {"filled_shells": {"Ba 5p": {"electrons_per_atom": 5.9, "centre_eV": -11.38, "lower_mark_eV": -11.9, "upper_mark_eV": -10.3}, "Ta 5d": {"electrons_per_atom": 2.4, "centre_eV": -3.89, "lower_mark_eV": -4.9, "upper_mark_eV": -3.0}, "O 2p": {"electrons_per_atom": 5.0, "centre_eV": -2.55, "lower_mark_eV": -4.4, "upper_mark_eV": -0.9}}, "shares_within_0.3_eV_of_the_valence_band_top_percent": {"O 2p": 92, "Ba 5d": 5, "the rest": 3}, "shares_within_0.3_eV_of_the_conduction_band_bottom_percent": {"Ta 5d": 36, "Ba 5d": 29, "O 2p": 23, "the rest": 12}, "shares_of_the_highest_filled_state_percent": {"O 2p": 96, "Ba 5d": 2, "the rest": 2}, "shares_of_the_lowest_empty_state_percent": {"Ta 5d": 33, "Ba 5d": 31, "O 2p": 22, "the rest": 13}}, "structure": {"cell": {"a": 6.081, "b": 10.473, "c": 18.379, "beta": 91.6}, "sites": [["Ba", "4e", 0, 0.1628, 0.25], ["Ba", "8f", 0.0013, 0.4992, 0.3615], ["Ba", "8f", 0.0102, 0.1641, 0.4771], ["Ta", "8f", 0.0086, 0.1674, 0.6702], ["O", "4e", 0, 0.6859, 0.25], ["O", "8f", 0.0271, 0.0067, 0.6234], ["O", "8f", 0.1055, 0.4635, 0.5008], ["O", "8f", 0.2069, 0.2438, 0.8925], ["O", "8f", 0.2187, 0.0972, 0.757], ["O", "8f", 0.2403, 0.256, 0.3722]], "relaxed_in": "r²SCAN", "starting_structure": "a guess, made by putting other elements into another crystal's structure, and relaxing or resizing it with learned potentials"}, "ground_state": {"method": "r²SCAN", "program": "our DFT code", "energy_above_hull_meV_per_atom": 0, "magnetic_order": "none"}, "notes_on_the_results": {"notes": ["The highest energy at which Ba 5p holds most of the states is −10.75 eV, and the next band begins 5.40 eV above that."]}, "run_times": {"this_property": ["Our DFT code, r²SCAN single point with density of states, 2 runs (36 atoms, 75 k-points, 363-point k-mesh for the density of states): 1.7 to 1.8 min each on 16 vCPUs (AMD EPYC).", "Of these, the runs added for the analysis of the shells (methods run: r²SCAN) used 27 vCPU-minutes.", "Of these, the runs added for the analysis of the band edges (methods run: r²SCAN) used 29 vCPU-minutes.", "A calculation may also rest on runs that weren't added for it."]}}